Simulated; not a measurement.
{"formula": "Pb4LaSb3O13", "space_group": "R3m", "property": "orbital make-up of the electronic states", "method": {"name": "r²SCAN, with Löwdin's projections of the states", "program": "our DFT code", "known_error": "In our tests on 61 crystals, our DFT code and VASP agreed within 0.05 eV on a centre and 1 point on a share nine times in ten, but another choice of orbitals often changes a share by 10 to 60% of itself, and typically moves a centre by 0.1 eV, or by 0.3 for an early metal's d and 0.7 for a metal's p."}, "notes": ["Our DFT code projects the states on free atoms' orbitals, made orthogonal by Löwdin's method, and our own script averages over energy, so counts and shares are approximate.", "A shell's centre is the mean energy of the middle 80% of its filled states, over all its element's atoms, and its marks are the means around their 10% and 90% points. Its count includes its share of the bonds, so a formally empty shell has one too.", "What a shell has below the lowest energy that is counted, as in the 2s bands of N, O and F, is left out, so its count can be short.", "Energies are from the valence-band top, and states are counted down to −12 eV, or −17 for Pb 6s and Sb 5s. A shell may have gaps between its marks, so its centre is a mean and needn't be a level. Weight in a distant band can pull a mark far out, and the centre too.", "The shares of the highest filled and the lowest empty state are means over any states that are degenerate with them. Those within 0.3 eV can differ, since a flatter band nearby can outweigh that state.", "The rest of the states lies in shells that aren't named, such as most elements' outer s, or in no orbital, as between the atoms. Most metals' empty p shells aren't projected on, so their neighbours' counts and shares take in part of that weight.", "The d shell of La is wide enough to take in part of the neighbours' states, so its weight in the filled states can be too high.", "The f shell of La is empty in the free atom, so its count is mixed in from other states, and its weight in the filled states depends much on the projection.", "These states are calculated without spin–orbit coupling, which would split Pb 6p and Sb 5p.", "The remaining notes are on the crystal's structure and ground state.", "The gap in r²SCAN is typically 20 to 30% too narrow, by our tests.", "With spin–orbit coupling a gap in r²SCAN is usually too narrow, so it needn't be nearer the real one than the gap without."], "values": {"filled_shells": {"Pb 6s": {"electrons_per_atom": 1.8, "centre_eV": -5.43, "lower_mark_eV": -7.4, "upper_mark_eV": -0.3}, "Pb 6p": {"electrons_per_atom": 1.0, "centre_eV": -2.81, "lower_mark_eV": -5.1, "upper_mark_eV": -1.0}, "La 5d": {"electrons_per_atom": 1.1, "centre_eV": -3.06, "lower_mark_eV": -6.2, "upper_mark_eV": -0.8}, "La 4f": {"electrons_per_atom": 0.2, "centre_eV": -1.66, "lower_mark_eV": -4.6, "upper_mark_eV": -0.3}, "Sb 5s": {"electrons_per_atom": 0.7, "centre_eV": -8.17, "lower_mark_eV": -9.4, "upper_mark_eV": -5.3}, "Sb 5p": {"electrons_per_atom": 1.1, "centre_eV": -4.7, "lower_mark_eV": -6.8, "upper_mark_eV": -2.9}, "O 2p": {"electrons_per_atom": 5.0, "centre_eV": -2.34, "lower_mark_eV": -5.7, "upper_mark_eV": -0.6}}, "shares_within_0.3_eV_of_the_valence_band_top_percent": {"O 2p": 71, "Pb 6s": 21, "Pb 6p": 4, "La 5d": 2, "La 4f": 1, "the rest": 2}, "shares_within_0.3_eV_of_the_conduction_band_bottom_percent": {"Pb 6p": 66, "O 2p": 10, "Sb 5s": 4, "Pb 6s": 3, "Sb 5p": 1, "La 4f": 1, "the rest": 14}, "shares_of_the_highest_filled_state_percent": {"O 2p": 70, "Pb 6s": 23, "Pb 6p": 4, "La 4f": 1, "the rest": 2}, "shares_of_the_lowest_empty_state_percent": {"Pb 6p": 68, "O 2p": 9, "Sb 5s": 4, "Pb 6s": 2, "Sb 5p": 2, "La 4f": 1, "the rest": 15}}, "structure": {"cell": {"a": 7.625, "c": 18.889}, "sites": [["Pb", "3a", 0, 0, 0], ["Pb", "9b", 0.1633, 0.8367, 0.8287], ["La", "3a", 0, 0, 0.4972], ["Sb", "9b", 0.1674, 0.8326, 0.3325], ["O", "3a", 0, 0, 0.8797], ["O", "9b", 0.1312, 0.8688, 0.6751], ["O", "9b", 0.1619, 0.8381, 0.4372], ["O", "9b", 0.1801, 0.8199, 0.2302], ["O", "9b", 0.2036, 0.7964, 0.9948]], "relaxed_in": "r²SCAN", "starting_structure": "a guess, made by putting other elements into another crystal's structure, and relaxing or resizing it with learned potentials"}, "ground_state": {"method": "r²SCAN", "program": "our DFT code", "energy_above_hull_meV_per_atom": 3, "magnetic_order": "none"}, "run_times": {"this_property": ["Our DFT code, r²SCAN single point with density of states (21 atoms, 4×4×4 k-mesh, 9×9×9 k-mesh for the density of states): 52 s on 16 vCPUs (Intel Xeon)."]}}